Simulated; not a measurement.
{"series": "Local modes of C_As–v_As in zinc-blende AlAs, by charge", "what_changes": "the charge", "about": "These values are gathered from the members' own records, and the series may have further members that aren't given here. A pair of members is compared in the methods that have both. The methods disagree on it if two put it in opposite orders, each by more than any stated margin, and it's otherwise too close to tell if one is within that margin. Signs are counted likewise. A percentage is null where the mean size is within the margin. Agreement between methods doesn't show that they're right.", "quantities": [{"quantity": "the harmonic wavenumber of the highest local vibrational mode of the defect's light atoms and their neighbours, in cm⁻¹", "methods_and_checks": ["Plane-wave PAW DFT in VASP, by finite displacements, in cells of 64 to 224 sites. Each method relaxes the defect itself, on one fixed lattice. A mode counts as local only outside the host's phonon bands, so a defect with none may still vibrate faster than one whose mode lies in a gap between them. Another method's value is for the mode that is highest in r²SCAN, though it may not be that method's own highest. It's r²SCAN's value times their ratio, which may be from a smaller cell or fewer k-points. A small v is a vacancy. For modes of heavier atoms, r²SCAN passed a check against 45 measured lines in semiconductors, with none in an oxide. It found no mode for one. Its harmonic values of the rest were 2.0% off on average and 9% at worst, and its changes between defects in one host were 8% off, with the right sign in 269 of the 270 that were over 3%. HSE06 was about 2% off, and PBEsol and RPBE 3 to 4% too low."], "members": [{"member": "0", "note": "In r²SCAN it lies 69% above the host's phonon bands. The light atom with the largest share is C (80%), which is nearest to Al at 1.96 Å and Al at 2.04 Å.", "r²SCAN": 683.0, "HSE06": 688.0, "PBEsol": 676.0, "RPBE": 682.0}, {"member": "+2", "note": "In r²SCAN it lies 73% above the host's phonon bands. The light atom with the largest share is C (80%), which is nearest to Al at 1.95 Å and Al at 2.03 Å. Its form may be metastable in r²SCAN.", "r²SCAN": 700.0, "HSE06": 704.0, "PBEsol": 693.0, "RPBE": 697.0}], "agreement": {"margin": 10.0, "all methods": {"on_each_member's_sign": {"agree": 2, "disagree": 0}, "on_each_pair's_order": {"agree": 1, "disagree": 0}}, "HSE06 against r²SCAN": {"on_each_member's_sign": {"agree": 2, "disagree": 0}, "on_each_pair's_order": {"agree": 1, "disagree": 0}, "mean_difference": 4.5, "mean_absolute_difference_as_percent_of_the_mean_size": 0.7, "mean_absolute_difference_in_changes_between_members_as_percent_of_their_mean_size": 5.9}, "PBEsol against r²SCAN": {"on_each_member's_sign": {"agree": 2, "disagree": 0}, "on_each_pair's_order": {"agree": 1, "disagree": 0}, "mean_difference": -7.0, "mean_absolute_difference_as_percent_of_the_mean_size": 1.0, "mean_absolute_difference_in_changes_between_members_as_percent_of_their_mean_size": 0.0}, "RPBE against r²SCAN": {"on_each_member's_sign": {"agree": 2, "disagree": 0}, "on_each_pair's_order": {"agree": 1, "disagree": 0}, "mean_difference": -2.0, "mean_absolute_difference_as_percent_of_the_mean_size": 0.3, "mean_absolute_difference_in_changes_between_members_as_percent_of_their_mean_size": 11.8}}}]}